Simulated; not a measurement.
{"series": "Local modes of C_Si–Hf_Si(+1) across hosts", "what_changes": "the host", "about": "These values are gathered from the members' own records, and the series may have further members that aren't given here. A pair of members is compared in the methods that have both. The methods disagree on it if two put it in opposite orders, each by more than any stated margin, and it's otherwise too close to tell if one is within that margin. Signs are counted likewise. A percentage is null where the mean size is within the margin. Agreement between methods doesn't show that they're right.", "quantities": [{"quantity": "the harmonic wavenumber of the highest local vibrational mode of the defect's light atoms and their neighbours, in cm⁻¹", "methods_and_checks": ["Plane-wave PAW DFT in VASP, by finite displacements, in cells of 64 to 224 sites. Each method relaxes the defect itself, on one fixed lattice. A mode counts as local only outside the host's phonon bands, so a defect with none may still vibrate faster than one whose mode lies in a gap between them. Another method's value is for the mode that is highest in r²SCAN, though it may not be that method's own highest. It's r²SCAN's value times their ratio, which may be from a smaller cell or fewer k-points. A small v is a vacancy. For modes of heavier atoms, r²SCAN passed a check against 45 measured lines in semiconductors, with none in an oxide. It found no mode for one. Its harmonic values of the rest were 2.0% off on average and 9% at worst, and its changes between defects in one host were 8% off, with the right sign in 269 of the 270 that were over 3%. HSE06 was about 2% off, and PBEsol and RPBE 3 to 4% too low."], "members": [{"member": "α-quartz SiO₂", "note": "In r²SCAN it lies 29% above the host's phonon bands. The light atom with the largest share is C (68%), which is nearest to O at 1.25 Å and O at 1.28 Å.", "r²SCAN": 1587.0, "HSE06": 1633.0, "RPBE": 1539.0}, {"member": "β-Si₃N₄", "note": "In r²SCAN it lies 22% above the host's phonon bands. The light atom with the largest share is C (62%), which is nearest to N at 1.35 Å and N at 1.38 Å.", "r²SCAN": 1362.0, "HSE06": 1386.0, "PBEsol": 1370.0, "RPBE": 1365.0}], "agreement": {"margin": 10.0, "all methods": {"on_each_member's_sign": {"agree": 2, "disagree": 0}, "on_each_pair's_order": {"agree": 1, "disagree": 0}}, "HSE06 against r²SCAN": {"on_each_member's_sign": {"agree": 2, "disagree": 0}, "on_each_pair's_order": {"agree": 1, "disagree": 0}, "mean_difference": 35.0, "mean_absolute_difference_as_percent_of_the_mean_size": 2.4, "mean_absolute_difference_in_changes_between_members_as_percent_of_their_mean_size": 9.8}, "RPBE against r²SCAN": {"on_each_member's_sign": {"agree": 2, "disagree": 0}, "on_each_pair's_order": {"agree": 1, "disagree": 0}, "mean_difference": -22.5, "mean_absolute_difference_as_percent_of_the_mean_size": 1.7, "mean_absolute_difference_in_changes_between_members_as_percent_of_their_mean_size": 22.7}}}]}